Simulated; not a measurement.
{"formula": "TlSr4Al2O9", "space_group": "I4/mmm", "property": "Bader charges", "method": {"name": "r²SCAN, with Bader's analysis of the density", "program": "our DFT code", "known_error": "In our tests on over 100 crystals, our DFT code's and VASP's mean charges of an element differed by 0.01 e in the median, and by about 0.3 e at most, in perchlorates, where our DFT code's match a calculation with all the electrons."}, "notes": ["Sites are numbered by element in the order of the structure's list, and are given only where an element's atoms differ by 0.05 e or more.", "A Bader charge is not an oxidation state: in a salt it's usually smaller, and in an alloy it also counts how the atoms share the space.", "Our own script averages the atoms' charges, and gives any maximum of the density on a bond between two like atoms of a non-metal or metalloid to those atoms.", "Electrons between the atoms, as in an electride, count as an atom's unless the density has a maximum there.", "The values leave out spin–orbit coupling.", "The remaining notes are on the crystal's structure and ground state.", "Without a U, r²SCAN can turn an insulating oxide or halide with moments into a metal.", "r²SCAN can give a metal moments that are too large, or that the real one lacks, and can choose the wrong order."], "caution": "The crystal's structure or ground state is in some doubt; see the notes after the results.", "values": {"mean_charges_e": {"Tl": 1.44, "Sr": 1.59, "Al": 2.57, "O": -1.44}, "charges_of_unlike_sites_e": {"O1": -1.2, "O2": -1.22, "O3": -1.6, "O4": -1.53}, "mean_basin_volumes_Å3": {"Tl": 17.6, "Sr": 15.4, "Al": 3.3, "O": 13.9}}, "structure": {"cell": {"a": 3.67, "c": 31.285}, "sites": [["Tl", "2a", 0, 0, 0], ["Sr", "4e", 0, 0, 0.2928], ["Sr", "4e", 0, 0, 0.4169], ["Al", "4e", 0, 0, 0.153], ["O", "2b", 0, 0, 0.5], ["O", "4e", 0, 0, 0.0655], ["O", "4e", 0, 0, 0.2119], ["O", "8g", 0, 0.5, 0.1435]], "relaxed_in": "r²SCAN", "starting_structure": "a guess, made by putting other elements into another crystal's structure, and relaxing or resizing it with learned potentials"}, "ground_state": {"method": "r²SCAN", "program": "our DFT code", "energy_above_hull_meV_per_atom": 11, "magnetic_order": "ferromagnetic", "kind_of_order_is_decided_in_this_method": false}, "notes_on_the_results": {"notes": ["The remaining notes are on the crystal's structure and ground state.", "The crystal's relaxation began in space group Fmm2 with 16 atoms in the primitive cell, and ended within 0.03 Å of the higher symmetry of space group I4/mmm.", "The magnetic order is undecided, since the lowest states are too close to rank with confidence.", "The ground state's Fermi level lies about 0.6 eV below a gap of about 1.6 eV, with 1 hole between them for every 16 atoms."]}, "run_times": {"this_property": ["Our DFT code, r²SCAN single point with Bader charges (16 atoms, 400 k-points, spin-polarised): 1.8 min on 16 vCPUs (Intel Xeon)."]}}